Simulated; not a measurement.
{"film": "amorphous In–Ga–Zn oxide (In:Ga:Zn = 3:2:1)", "defect": "one F in place of an O", "series": "F atoms in place of O in amorphous In–Ga–Zn oxide (In:Ga:Zn = 3:2:1), from site to site", "method": "Plane-wave PAW DFT in our DFT code, at the one k-point (¼, ¼, ¼) and at the film's own fixed lattice. r²SCAN found the structures, with the middle of a smooth cutoff at 330 eV in the searches and then at 540 eV. HSE06, DD-PBE0 and HISS are single points at those structures, at 510 eV. DD-PBE0 has 1/ε∞ = 0.267 of exact exchange, by the film's calculated ε∞, and HISS is a double range-separated hybrid. An even number of electrons was relaxed without spin, and then tested for a lower magnetic state in r²SCAN, but not in the hybrids. \"HSE06, relaxed\" is no single point, but has each structure converged again in HSE06. At each charge DFT relaxed starting structures about the site. Where a first round of those gave a form of the wanted sort, with an even number of electrons, a learned potential proposed more. The lowest form of that sort was taken, which needn't be the lowest in the cell. Where hops were searched, it then settled, step by step, into any lower minimum that it reaches with its charge kept, either over less than 0.2 eV or, if that minimum is no hop away, by a way no higher than its lowest hop. The film wasn't annealed about it. At +1 it's the ion F⁻ at the chosen O's site, or within 2.5 Å of it. At −1, r²SCAN searched for a form that traps two further electrons on metals, of which one lies within 4.2 Å of that site or of the ion. Where there is none, or the level (+1/−1) lies over the conduction edge, it's a shallow donor as far as this search shows, and any such trap is at most metastable. Its starts had the ion at or beside its site, so that form and level are for an ion that has had no time to diffuse away. Parting into a neutral vacancy and a distant ion is often lower, and is estimated apart, where both were calculated. That adds the vacancy's formation energy to that of the added ion that is its cell's lowest in r²SCAN, with no interaction or barrier. Charge 0 wasn't searched, since all three traps of one electron that we tested gave it to the band in a larger cell. A hop moves the defect by over 1.5 Å, or changes which anions are bonded to each other. It keeps its charge all the way, and in r²SCAN has a barrier back of at least 0.15 eV. Ways on which the charge leaves for a band weren't aimed at, and don't count. A move of under 2.5 Å counts only if the ion both loses a metal and gains one. Changing places with an O was hardly searched. A hop may only cross the void that it's in, and leaving that can take several times as much, so the lowest doesn't show how mobile it is. Its hops were aimed at places between the film's atoms. Most leave its own site vacant, though an O may move in. Those by way of a second vacancy, which may be far lower, weren't searched. A hop's barrier is r²SCAN's highest saddle over the start, with no zero-point energy or correction for images. Where it has several, those within 0.1 eV of that one were tested too, and some lower ones, as where its prefactor is large. Its rate adds the waiting time over any of them that lengthens the wait by a quarter or more in some method. An untested one may still be the slowest. A rate is along that one way, and counts no time in any minimum but the start. A hop's end may fall further. A single hop may be undone, so these aren't the activation energies of diffusion. Climbing-image nudged elastic bands (NEBs) ran towards the likeliest neighbouring minima. A saddle was sought at each hump, and any that converged was relaxed down both sides, until saddles, or NEBs with no hump, joined the two ends, or a few rounds had run. The lowest hops found are given, with each sort of end in turn. Rates are from harmonic transition-state theory with quantum modes and no thermal expansion, times Skodje and Truhlar's tunnelling factor for a parabolic barrier. A prefactor is one saddle's rate divided by exp(−barrier/kT), so it includes the zero-point energy, which the barrier leaves out. Every method's rate has r²SCAN's prefactor, in which any other mode within 15 cm⁻¹ of zero counts as 15. The modes are the whole cell's, at the lower cutoff. Structures and charges are r²SCAN's. A way that was still unjoined after a few rounds of NEBs was dropped, unless those put it under every joined hop, in which case more were run. In, Ga and Zn count as bonded to O, F or N within 2.65, 2.35 and 2.5 Å, and to Cl within 0.35 more. Two anions are bonded within 2.1 Å, or 2.3 with Cl. A metal's count of O leaves out an added O₂. Its bond to O is broken or made if it passes that length by 0.15 Å on both sides.", "film's_making": "The film is modelled by 8 cubic, periodic and stoichiometric cells of 174 atoms, with no surface and no hydrogen of their own. A learned potential cooled each from a melt, at 10 K/ps from 1,900 to 700 K, at no pressure. r²SCAN relaxed the cells to zero pressure, though a cube keeps a shear stress of about 1 GPa, and aged them: it put a vacancy (neutral, and +2) or a proton at each O, or a hydride beside each metal atom, relaxed, undid that and relaxed again, and kept any form that was over 0.04 eV lower with no O–O or metal–metal bond. A wider search can still find lower ones. A sputtered or ALD film isn't made so, and its structure may differ.", "known_errors": "At 14 sites of seven such defects in two compositions, r²SCAN's search was repeated with about twice the starts and paths. Two, of F and Cl in an O's place, found lower starts and hadn't ended. Of the others' 14 lowest barriers, eight stayed within 0.05 eV, and six fell, by 3 to 23%, so a lower hop is often missed. Converged again in cells four times as large, in r²SCAN at the lower cutoff, 13 barriers moved by 0.06 eV (root mean square; 4% of their mean), and one of them by about 20%. Another, which moves 26 atoms, didn't converge there. At the same structures, 94 r²SCAN barriers, none of them O₂'s, differed in VASP by 0.05 eV (root mean square; 4% of their mean), and the oxide ion's by 9%. Against the RPA at the same structures, 131 barriers of F, Cl, N₂ and the oxide ion differed by 8% in r²SCAN, 4% in HSE06, 5% in DD-PBE0 and 14% in HISS (root mean squares, over their mean of 1.3 eV). These defects' prefactors weren't tested, and nor was the harmonic approximation.", "lab_check": "We know of no measured barrier or rate that is surely this defect's, so these values are unchecked.", "cell": {"atoms": "In36 Ga24 Zn12 O102", "side_Å": 13.08, "film's_density_g/cm³": 6.15}, "site": "cell 8, site 126 (InGa2), an O that was chosen at random, apart from its cell's others", "charges": [{"charge": "+1", "start": {"it_is": "a fluoride ion", "its_anions": [{"atom": "F", "its_metals_(and_how_many_O_each_has)": "Ga at 1.91 Å (4 O), In at 2.15 Å (5 O)", "Bader_charge_e": -0.76}]}, "search": "36 relaxations at neighbouring places, 17 NEBs and 19 saddles, some of which may be the same", "hops": [{"hop": "F moves to another place", "its_move_Å": 3.01, "its_metals": {"kept": "none", "lost": "InGa", "gained": "Ga2"}, "from_its_site_at_the_start_and_the_end_Å": [0.3, 3.2], "an_O_ends_within_1_Å_of_where_it_was": false, "saddles_on_the_way": 3, "film's_change": {"furthest_move": "F by 3.01 Å", "move_over_0.5_Å": "1 F, 7 O and 1 In", "bonds_broken": "4 In–O and 2 Ga–O", "bonds_made": "2 In–O"}, "saddle": {"its_unstable_mode_moves_most": "F", "its_anions": [{"atom": "F", "its_metals_(and_how_many_O_each_has)": "In at 2.15 Å (5 O)", "Bader_charge_e": -0.81}], "atoms_within_3.5_Å_of_the_moving_F_xyz": "F 0.00 0.00 0.00; In 1.99 0.79 0.24; O 0.74 1.69 1.75; O -2.51 -0.43 0.06; Zn -1.50 -2.16 0.29; O 2.21 -1.07 -0.99; O -0.11 -0.29 -2.64; In -1.94 0.31 -1.83; Ga 0.40 -1.19 2.40; O 2.12 -0.75 1.78; Ga 0.80 -1.84 -2.06; O 0.19 -2.61 1.21; Ga -2.31 0.37 1.82; O -1.43 -1.08 2.60; O -0.85 -2.70 -1.57; O -2.22 2.14 1.14; Ga -0.57 2.98 1.62", "imaginary_wavenumber_cm⁻¹": 87}, "end": {"it_is": "a fluoride ion", "its_anions": [{"atom": "F", "its_metals_(and_how_many_O_each_has)": "Ga at 1.89 Å (4 O), Ga at 2.00 Å (5 O)", "Bader_charge_e": -0.8}]}, "end_over_the_start_eV": {"r²SCAN": 1.23, "HSE06": 1.27, "DD-PBE0": 1.27, "HISS": 1.29, "HSE06, relaxed": 1.26}, "barrier_eV": {"r²SCAN": 1.4, "HSE06": 1.43, "DD-PBE0": 1.43, "HISS": 1.41, "HSE06, relaxed": 1.42}, "barrier's_range_across_methods": {"eV": 0.03, "percent_of_their_mean": 2}, "zero-point_change_eV": 0.01, "other_saddles_that_slow_it": [{"over_r²SCAN's_highest_eV": {"r²SCAN": -0.08, "HSE06": -0.06, "DD-PBE0": -0.06, "HISS": 0.0}, "imaginary_wavenumber_cm⁻¹": 70, "zero-point_change_eV": 0.0, "prefactor_THz": {"100 °C": 4.7, "250 °C": 4.9, "400 °C": 5.0}}], "rates": {"100 °C": {"prefactor_THz": 6.9, "log10_of_the_rate_per_second": {"r²SCAN": -6.2, "HSE06": -6.6, "DD-PBE0": -6.5, "HISS": -6.6, "HSE06, relaxed": -6.5}, "range_in_decades": 0.4}, "250 °C": {"prefactor_THz": 7.9, "log10_of_the_rate_per_second": {"r²SCAN": -0.7, "HSE06": -1.0, "DD-PBE0": -1.0, "HISS": -1.1, "HSE06, relaxed": -1.0}, "range_in_decades": 0.3}, "400 °C": {"prefactor_THz": 8.4, "log10_of_the_rate_per_second": {"r²SCAN": 2.2, "HSE06": 2.0, "DD-PBE0": 2.0, "HISS": 1.9, "HSE06, relaxed": 2.1}, "range_in_decades": 0.3}}, "notes": ["Its rates count the other saddle given too, while the barrier and the prefactor beside them are those of r²SCAN's highest alone. A height over it is from single points at both saddles, as the search left them, with spin tested only at a narrow gap. Relaxed HSE06 takes HSE06's."]}], "barriers_of_the_other_hops_that_were_found,_in_r²SCAN_at_the_lower_cutoff_eV": [1.58, 2.33, 2.78, 3.4], "notes": ["While its hops were searched, it settled 0.08 eV under the first search's lowest form, in r²SCAN, and they start from there.", "r²SCAN's search also met a minimum 0.39 eV under the start, with the defect 0.2 Å away and 8 of the atoms moved by over 0.5 Å."]}], "note_on_the_runs": "A run of rough relaxations has up to four, with the time of all and the steps of the longest.", "run_times": ["rough r²SCAN relaxations of a search, in our DFT code, 10 runs (174 atoms): 319 to 1,261 s each on 4 vCPUs (AMD EPYC, AMD EPYC 9755, Intel Xeon).", "rough r²SCAN bands, with their saddles and descents, in our DFT code, 17 runs (174 atoms): 217 to 3,375 s each on 4 vCPUs (AMD EPYC, AMD EPYC 9755, Intel Xeon).", "r²SCAN saddle search and single point, in our DFT code (174 atoms): 361 s on 8 vCPUs (Intel Xeon).", "single points in HSE06, DD-PBE0, HISS, with the search for lower states, in our DFT code, 2 runs (174 atoms): 41 to 51 s each on one H100.", "HSE06 saddle search and single point, in our DFT code (174 atoms): 48 s on one H100.", "r²SCAN relaxation and single point, in our DFT code (174 atoms): 324 s on 8 vCPUs (Intel Xeon).", "HSE06 relaxation and single point, in our DFT code (174 atoms): 29 s on one H100.", "the whole cell's rough r²SCAN force constants, by finite differences, in our DFT code, 3 runs (174 atoms): 221 to 243 s each on one H100.", "single points in r²SCAN, HSE06, DD-PBE0, HISS, with the search for lower states, in our DFT code, 2 runs (174 atoms): 51 s each on one H100."]}